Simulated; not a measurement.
{"formula": "Ti6AgBi2", "space_group": "P-62m", "property": "plasma frequency and Fermi velocity", "method": {"name": "r²SCAN", "program": "The DFT code and BoltzTraP2 26.3.1", "known_error": "In our tests on 28 metals, its plasma frequencies missed the measured ones by 13% in the median and were mostly too high, most of all in the magnets Fe and FeSn, at 1.7 and 2.6 times the measured."}, "notes": ["BoltzTraP2 interpolated the bands from 285 irreducible k-points. The sums over the Fermi surface are at 300 K, without spin–orbit coupling. The plasma frequency is Drude's, unscreened. All electrons are taken to have one mean free path λ, which isn't calculated. Correlations that make electrons heavier are left out.", "These are the figures of the magnetic order that is given, and can change much with that order."], "caution": "Some of these results are doubtful; see the notes after them.", "values": {"plasma_frequency_eV": 2.37, "rms_fermi_velocity_1e5_m_per_s": 2.34, "resistivity_times_mean_free_path_1e-16_ohm_m2": 21.2, "lowest_plasma_frequency_eV": 1.03, "highest_plasma_frequency_eV": 3.83, "resistivity_times_mean_free_path_along_best_axis_1e-16_ohm_m2": 8.28, "resistivity_times_mean_free_path_along_worst_axis_1e-16_ohm_m2": 95.6}, "structure": {"cell": {"a": 7.401, "c": 3.657}, "sites": [["Ti", "3f", 0.3956, 0, 0], ["Ti", "3g", 0.752, 0, 0.5], ["Ag", "1a", 0, 0, 0], ["Bi", "2d", "1/3", "2/3", 0.5]], "relaxed_in": "r²SCAN", "starting_structure": "a guess, made by putting other elements into a known structure and scaling its cell"}, "ground_state": {"method": "r²SCAN", "program": "dft", "energy_above_hull_meV_per_atom": 143, "magnetic_order": "antiferromagnetic", "kind_of_order_is_decided_in_this_method": false}, "notes_on_the_results": {"notes": ["The plasma frequency is 1.03 eV in the ab plane and 3.83 along c, with a root mean square of 2.37. On their own k-mesh, these sums have 0.75 states per eV and atom at the Fermi level.", "The resistivity times λ is 95.6 × 10⁻¹⁶ Ω m² in the ab plane and 8.28 along c, with a harmonic mean of 21.2.", "Its free electrons move almost only along one direction. Such a metal often opens a gap by a Peierls distortion, which needs a larger cell or less symmetry than the relaxation allows.", "The remaining notes are on the crystal's structure and ground state.", "The magnetic order is undecided, since the lowest states are too close to rank with confidence. DFT often gives a metal weak moments that the real one lacks, so this one's may not be real."]}, "run_times": {"this_property": ["r²SCAN single point with band energies, 5 runs (18 atoms, 336 k-points, spin-polarised): from 70 s (bands at 54 k-points) to 4.8 min (bands at 320 k-points) on 16 vCPUs (AMD EPYC), summing to 14 min.", "BoltzTraP2, band interpolation and Boltzmann transport, 3 runs (18 atoms): from 4 s (26 bands, 54 irreducible k-points) to 5 s (30 bands, 285 irreducible k-points) on 4 vCPUs (AMD EPYC), summing to 14 s.", "Together these used 3.7 vCPU-hours."]}}